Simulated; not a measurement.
{"formula": "Sc10In3Bi3", "space_group": "P-62m", "property": "magnetic ground state among collinear orders", "method": {"name": "r²SCAN", "program": "dft", "known_error": "On metals with no moment on V to Ni or in an f shell in our tests, it told rightly whether a magnet has a net moment or is an antiferromagnet in 4 of 7, gave moments to 7 of 18 that have no magnetic order, and made weak magnets' moments several times too large. Its competing phases and elements may have used any of our builds. Put on one zero, their energies agreed within 0.13 meV per atom in nine of ten, but about one magnetic run in fifty ended in another state."}, "notes": ["The moments are spins alone, and a site's is that within a sphere whose radius is about 0.4 of its atom's shortest bond.", "A label such as Sc2 counts that element's sites, in the structure's order.", "The values with spin–orbit coupling rest on a further run, with no atom moved and the spins started along c. All the others leave it out."], "caution": "Some of these results are doubtful; see the notes after them.", "values": {"magnetic_order": "ferromagnetic", "kind_of_order_is_decided_in_this_method": false, "net_moment_μB_per_formula_unit": 1.28, "magnetisation_T": 0.039, "site_moments_μB": {"Sc2": 0.17, "Sc3": 0.07}, "spin_polarisation_at_fermi_level_percent": -3, "with_spin_orbit": {"sizes_of_spin_moments_μB": {"Sc": {"from": 0.01, "to": 0.18}}, "net_spin_moment_μB_per_formula_unit": 1.38}, "without_it_on_the_same_k_points": {"sizes_of_spin_moments_μB": {"Sc": {"from": 0.01, "to": 0.18}}, "net_spin_moment_μB_per_formula_unit": 1.37}, "list_of_orders": [{"order": "parallel spins", "energy_meV_per_magnetic_atom": 0}, {"order": "spins opposed in none of the Sc2–Sc2 pairs at 5.78 Å and all at 6.16 Å", "energy_meV_per_magnetic_atom": 1.1}, {"order": "spins opposed in 2/3 of the Sc2–Sc2 pairs at 5.78 Å and none at 6.16 Å (0.2 μB on only 2/3 of the Sc)", "energy_meV_per_magnetic_atom": 7.0}, {"order": "no moments", "energy_meV_per_magnetic_atom": 10.5}]}, "structure": {"cell": {"a": 8.503, "c": 6.156}, "sites": [["Sc", "3f", 0.2362, 0, 0], ["Sc", "3g", 0.7661, 0, 0.5], ["Sc", "4h", "1/3", "2/3", 0.2417], ["In", "3f", 0.608, 0, 0], ["Bi", "3g", 0.3957, 0, 0.5]], "relaxed_in": "r²SCAN", "starting_structure": "a guess, made by putting other elements into another crystal's structure, and relaxing or resizing it with learned potentials"}, "ground_state": {"method": "r²SCAN", "program": "dft", "energy_above_hull_meV_per_atom": 1}, "notes_on_the_results": {"notes": ["By their coarse meshes of k-points, the list's energies can be several meV off.", "The polarisation is averaged over about 0.1 eV, and is negative since it favours the minority spin.", "The magnetic order is undecided, since the lowest states are too close to rank with confidence. One of them has opposed spins and no net moment, and the values are for another. DFT often gives a metal weak moments that the real one lacks, so this one's may not be real.", "This is the lowest state found from seven collinear starts. The list's distances and energies, per magnetic atom, are from rougher runs with fewer k-points, on the structure relaxed from parallel spins. With the full k-points, and relaxed only where that promised a gain, the best other state lies 1.9 meV per magnetic atom higher. The atoms that count as magnetic here are 3/10 of the Sc."]}}